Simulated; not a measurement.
{"reaction": "MoI4 + Si2H6 → MoHI3 + SiH3SiH2I", "what": "Exchange of ligands in the gas: I on Mo changes places with H on the Si of Si2H6.", "about": "One reaction of two uncharged molecules in the gas. The first is a precursor for atomic layer or chemical vapour deposition, a fragment of one or the product of its earlier exchanges, and the other a co-reactant, etchant, by-product or radical that it may meet. Such reactions run where doses overlap, and are only analogues of those on a surface. The reaction was listed by rule, so the same pair may react faster in another way, and its molecules may never have been made. Each is taken as a monomer, though some, such as BH3 and many of Al's, dimerise. Formulas show which atoms are joined, and no multiple bonds.", "method": {"program": "PySCF 2.15.1, in Gaussian basis sets with density fitting. Elements beyond Kr have scalar-relativistic core potentials, and lighter ones no relativity.", "search": "The learned potential OrbMol-v2 searched each molecule's shapes, conformers and spins. It sought the path from random guesses with the bonds half made, and by drawing the free molecules together, and followed each saddle down on both sides. Isomers of one complex are taken to interconvert freely.", "structures": "The lowest few forms of each molecule and the lowest path's saddles were relaxed in ωB97X-D3(BJ), in def2-TZVP with def2-SVP on C and H. So were that path's intermediates, and the reactants' complex and the deepest one where the potential binds them by over 34 kJ/mol, in one whole spin. That functional also gave the harmonic vibrations (by finite differences), the dipoles, the Mayer bond orders and the Hirshfeld charges, whose free atoms are spherical, spin-restricted Hartree–Fock ones. A structure that is marked as repeated is ωB97X-V's instead, as are its vibrations.", "energies": "Single points on those structures in def2-TZVPD, with no counterpoise correction. ωB97M-V is the main method, and each molecule has the spin that is lowest in it. Open shells are unrestricted, and so is a singlet saddle, pair's complex or molecule with a partly filled d shell, where ωB97X-D3(BJ) finds that lower. Those states were tested for stability only in that functional, from which the others start. The d⁰ molecules of Cr, Ru and Os were tested too, unless a doubt says otherwise, but are taken as open shells only where all four functionals prefer that by 8 kJ/mol or more, since exact exchange favours it. Other singlet molecules are restricted and untested. r²SCAN has no exact exchange, and usually puts barriers too low. Spin–orbit coupling is left out, but for the levels of free O, OH and halogen atoms, which are from separate first-order PBE0 runs in our DFT code.", "CCSD(T)": "On restricted Hartree–Fock orbitals with a frozen core, in def2-TZVPP, plus MP2's change on going to def2-QZVPP. It isn't extrapolated to a complete basis. Transition metals' outer s and p shells, and the d shells of Ga to Br and In to I, are correlated in these valence bases with no counterpoise correction, which overbinds their saddles and complexes (by up to 26 kJ/mol, or 39%, in a few tests in MP2).", "thermal_terms": "Ideal gases at 1 bar, of rigid rotors with unscaled harmonic vibrations, each in one conformer. The entropy of modes under about 100 cm⁻¹ is damped by Grimme's formula. All the methods share these terms.", "rates": "Transition-state theory from the free reactants over each saddle, with Eckart's tunnelling. That is in series with their meeting, as hard spheres 5 Å across, and with the products' parting, by detailed balance with such a meeting (or for a single product, with its falling apart at kT/h). They're forward rates, in the limit of high pressure, with any complex in a steady state. An error of 10 kJ/mol changes one eightfold at 300 °C. The shared entropies' error can be tenfold too, and isn't in the spread."}, "known_errors": ["Against measurements on small molecules, ωB97M-V missed three of our five marks. Its reaction enthalpies are off by 7 kJ/mol on average (8%) in 27 cases with no transition metal, which passed, and by 20 (24%) in 14 with one, which missed. Its 16 rates of abstraction are off threefold on average, which passed. Its 12 other rates are off twentyfold, and their changes between like cases by 106%, which missed. The worst are its only two of transition metals: Ti(NMe2)4 with NH3 is ten million times too slow, for no known reason, and Fe(CO)4 with H2, which changes spin, 20,000 times too fast. Its 20 activation energies are off by 7 kJ/mol (42%), which missed. In that order CCSD(T), which lacks that Ti case, is off by 6%, 16%, elevenfold, eightfold and 21%. Four more cases have no calculated rate. Nearly all the rates are of silanes and germanes, and none is of Mo, W, Ru, Rh or Ir, nor of an exchange between centres, a silylation, an addition to an oxo or a transfer of O.", "In 47 random cases with a rate, most of them small, a separate search from other random starts gave one over ten times higher in 1 (2%), by 300,000 times, and over ten times lower in 2.", "DFT refines only the potential's lowest saddle for a stage, unless that fails. "], "molecules": {"MoI4": {"spin": "triplet", "other_spins_over_it_kJ_mol": {"singlet, as one determinant that mixes spins (⟨S²⟩ is 1.01 in ωB97M-V), so the pure spin's gap can be twice this": {"ωB97M-V": 33.4, "PW6B95-D3(BJ)": 30.6, "PBE0-D3(BJ)": 33.5, "r²SCAN-D4": 39.8}}, "reacting_bonds": ["Mo–I 2.53 Å, order 1.28"], "charges_e": ["Mo +0.34"], "dipole_D": 0.0, "symmetry_number": 12}, "Si2H6": {"spin": "singlet", "reacting_bonds": ["Si–H 1.49 Å, order 0.95"], "charges_e": ["Si +0.20"], "dipole_D": 0.0, "symmetry_number": 6}, "MoHI3": {"spin": "triplet", "other_spins_over_it_kJ_mol": {"singlet, as one determinant that mixes spins (⟨S²⟩ is 1.00 in ωB97M-V), so the pure spin's gap can be twice this": {"ωB97M-V": 38.3, "PW6B95-D3(BJ)": 33.8, "PBE0-D3(BJ)": 36.9, "r²SCAN-D4": 41.6}}, "reacting_bonds": ["Mo–H 1.65 Å, order 0.97"], "charges_e": ["Mo +0.36"], "dipole_D": 0.47, "symmetry_number": 3}, "SiH3SiH2I": {"spin": "singlet", "reacting_bonds": ["Si–I 2.43 Å, order 1.12"], "charges_e": ["Si +0.19"], "dipole_D": 1.35, "symmetry_number": 1}}, "reaction_enthalpy_at_298_K_kJ_mol": {"ωB97M-V": 39.4, "PW6B95-D3(BJ)": 58.0, "PBE0-D3(BJ)": 50.6, "r²SCAN-D4": 54.7, "CCSD(T)": 54.0, "range": "18.6 kJ/mol, 36% of their mean size", "signs": "agree"}, "of_which_zero_point_kJ_mol": -1.2, "reaction_entropy_at_298_K_J_mol_K": 39.2, "ωB97M-V_reaction_free_energy_at_1_bar_kJ_mol": {"100 °C": 24.4, "200 °C": 19.8, "300 °C": 15.0, "400 °C": 10.1}, "paths": [{"whole_spin": "triplet", "tries": 192, "path": "The lowest found. A lower one may exist.", "stages": [{"repeated": "So it was repeated in ωB97X-V, which gave any structure and vibrations here. ", "saddle_between": "the reactants' complex and the products' complex, by descents in DFT", "imaginary_mode_cm-1": "188i", "enthalpy_over_the_free_reactants_at_298_K_kJ_mol": {"ωB97M-V": 70.8, "PW6B95-D3(BJ)": 57.6, "PBE0-D3(BJ)": 55.7, "r²SCAN-D4": 74.7, "range": "19.0 kJ/mol, 29% of their mean size", "signs": "agree"}, "of_which_zero_point_kJ_mol": 5.2, "entropy_at_298_K_J_mol_K": -158.8, "parting": ["Mo–I 2.84 Å, order 0.74", "Si–H 1.66 Å, order 0.46"], "forming": ["Mo–H 1.79 Å, order 0.44", "Si–I 2.90 Å, order 0.45"], "other_bonds_between_the_two": ["Mo–Si 2.63 Å, order 0.48", "Mo–H 2.02 Å, order 0.24"], "charge_on_the_first_reactants_atoms_e": -0.13, "spin_on_them": 1.97, "structure_Å": "Mo 0.00 0.00 0.00; I -1.12 -0.28 2.32; I -2.26 0.22 -1.35; I 2.44 -1.14 0.90; I 1.13 2.34 -0.26; Si 1.25 -1.56 -1.71; H 0.08 -1.71 -0.55; H 0.76 -0.10 -1.87; H 0.39 -2.48 -2.53; Si 3.47 -1.70 -2.44; H 3.44 -1.87 -3.92; H 4.10 -2.89 -1.82; H 4.17 -0.45 -2.07"}], "lowest_complexes_found": [{"what": "the reactants' complex", "enthalpy_over_the_free_reactants_at_298_K_kJ_mol": {"ωB97M-V": -10.6, "PW6B95-D3(BJ)": -17.2, "PBE0-D3(BJ)": -13.4, "r²SCAN-D4": -4.0, "range": "13.2 kJ/mol, 117% of their mean size", "signs": "agree"}, "entropy_at_298_K_J_mol_K": -125.1, "parting": ["Mo–I 2.53 Å, order 1.25", "Si–H 1.48 Å, order 0.93"], "forming": ["Mo–H 3.35 Å, order 0.02", "Si–I 3.91 Å, order 0.00"], "charge_on_the_first_reactants_atoms_e": 0.1, "spin_on_them": 1.99}]}], "rates": {"°C": [100, 200, 300, 400], "log10_rate_constant_cm3_per_molecule_and_s": {"ωB97M-V": [-24.7, -22.4, -21.0, -19.9], "PW6B95-D3(BJ)": [-22.8, -21.0, -19.8, -18.9], "PBE0-D3(BJ)": [-22.6, -20.8, -19.6, -18.8], "r²SCAN-D4": [-25.2, -22.9, -21.3, -20.2], "range": [2.6, 2.1, 1.7, 1.4]}, "ωB97M-V_log10_chance_per_collision": [-15.1, -13.0, -11.5, -10.5], "ωB97M-V_limited_at_300_°C_by": "a saddle", "ωB97M-V_tunnelling_factor_at_the_highest_saddle": [1.0, 1.0, 1.0, 1.0]}, "run_times": ["search over shapes, conformers and spins, with the learned potential OrbMol-v2, 4 runs (5 to 8 atoms): 12 to 16 s each on 4 vCPUs (AMD EPYC, Intel Xeon).", "ωB97X-D3(BJ) relaxations and vibrations, and single points in four functionals, in PySCF, 2 runs (5 atoms): 1,885 to 7,653 s each on 16 vCPUs (AMD EPYC).", "ωB97X-D3(BJ) relaxations and vibrations, and single points in four functionals, in PySCF, 2 runs (8 atoms): 60 to 202 s each on 4 vCPUs (AMD EPYC).", "search for a reaction's path, with the learned potential OrbMol-v2, 2 runs (13 atoms): 371 to 561 s each on 16 vCPUs (AMD EPYC).", "ωB97X-D3(BJ) saddle search and vibrations, and single points in four functionals, in PySCF (13 atoms): 10,904 s on 16 vCPUs (AMD EPYC).", "ωB97X-V saddle search and vibrations, and single points in four functionals, in PySCF (13 atoms): 6,824 s on 32 vCPUs (AMD EPYC).", "ωB97X-D3(BJ) relaxation of a complex, its vibrations, and single points in four functionals, in PySCF (13 atoms): 4,190 s on 16 vCPUs (AMD EPYC).", "CCSD(T) in a triple-zeta basis, and MP2 in that and a quadruple-zeta one, in PySCF (5 atoms): 5,067 s on 32 vCPUs (AMD EPYC).", "CCSD(T) in a triple-zeta basis, and MP2 in that and a quadruple-zeta one, in PySCF (8 atoms): 59 s on 4 vCPUs (AMD EPYC).", "CCSD(T) in a triple-zeta basis, and MP2 in that and a quadruple-zeta one, in PySCF (5 atoms): 3,852 s on 16 vCPUs (Intel Xeon).", "CCSD(T) in a triple-zeta basis, and MP2 in that and a quadruple-zeta one, in PySCF (8 atoms): 237 s on 8 vCPUs (AMD EPYC)."]}